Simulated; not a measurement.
{"property": "nucleation of a metal on a surface: a small cluster, flat against heaped", "metal": "Cu", "atoms": 2, "substrate": "α-cristobalite SiO₂(101) with 4.9 Cl per nm²", "series": ["Cu clusters on α-cristobalite SiO₂(101) with 4.9 Cl per nm², by the number of atoms", "Clusters of 2 atoms on α-cristobalite SiO₂(101) with 4.9 Cl per nm², by the metal", "Clusters of 2 Cu atoms, by the substrate"], "slab": "The slab was cut from the bulk crystal, with two sheets of tetrahedra. Its lowest layers are held at the bulk's places, and their cut bonds are capped with H. Its top was annealed with the learned potential PET-MAD-S 1.6, and r²SCAN+rVV10 then chose among several forms. Its cell has 104 atoms.", "method": "Plane-wave PAW DFT, with a dipole correction, a 2×2 k-mesh and 0.03 eV of Gaussian smearing, from which the energies are extrapolated to none. r²SCAN+rVV10 (cutoff 570 eV) chose the structures. PBEsol (510 eV) and rev-vdW-DF2 (510 eV) relaxed those again wherever they give a value, with no wider search. All are on r²SCAN+rVV10's lattice. HSE06+D3(BJ) (510 eV) gives single points on r²SCAN+rVV10's structures. In the DFT code each final energy had a search for lower electronic states with collinear spins, which doesn't try every magnetic order. There is no spin–orbit, zero-point or thermal term, and no vibrations were calculated. The free atom is in each method's lowest state, which needn't be the real atom's.", "search": "The learned potentials PET-MAD-S v1.6.0 and PET-OMat-S v1.0.0 (with D3) and a third one relaxed 350 random, grown and altered starts, and any that split or came within 4.3 Å of its periodic image was dropped. r²SCAN+rVV10 at 450 eV on a 1×1 k-mesh shifted off Γ began to relax 16 of their low structures, and went on with 8, of which 4 had the full settings. A potential also chose some of the relaxations' steps, but every structure here ends on DFT's own forces (at most 0.06 eV/Å, or 0.08 in the other relaxed methods).", "definitions": "A cluster is heaped if an atom sits on top of others, or stands over 1.2 Å above one and clearly further from the slab, so an upright one counts. Any other is called flat, and can be tilted, puckered or even three-dimensional. Either may be a saddle. One under which a bond of the slab has parted counts apart, as reacted. Reactions, alloying and defects weren't searched for. But for their difference, the energies are of the lower of flat and heaped, and a positive binding is a gain.", "known_errors": "This method missed our own marks against measurements. In r²SCAN+rVV10, dimers' binding on metals had a median error of 47% (0.09 eV; always guessing the measured median gives 34%), too strong in 6 of 14, with the right sign in 10 of 11 changes over 0.1 eV. Lone atoms' binding, nearly all on metals, had a median error of 26% (0.53 eV; always guessing the measured median gives 15%), too strong in 21 of 26, with the right sign in 48 of 62 changes over 0.1 eV. Whether the flat cluster of six is the lower gave the observed wetting in 50 of 59 pairs, and wrongly said 'wets' in 9 and 'does not wet' in 0, while guessing that metals alone are wetted gets 50. No nitride, silica or passivated face was among these. A search of twice the effort from another seed, on 25 random pairs of this sort, ended over 0.1 eV lower for 8 of 129 structures and as much higher for 1 (by at most 1.2 eV, or 11% of that one's binding against free atoms). It found 6 forms that the first hadn't, and missed 3. With a denser mesh (and a metal one layer thicker) or a wider sheet, the binding per atom of 12 clusters of four against free atoms moved by at most 0.09 eV (2%). Heaped less flat moved by at most 0.11 eV (10% of its mean size), but for one case whose new search missed the lowest heap, by 2.0 eV.", "energies_eV": {"heaped less flat, for the whole cluster (positive if flat is lower)": {"r²SCAN+rVV10": 0.42, "PBEsol": 0.37, "rev-vdW-DF2": 0.21, "HSE06+D3(BJ)": 0.24}, "binding per atom, against lone adatoms": {"r²SCAN+rVV10": 1.37, "PBEsol": 1.54, "rev-vdW-DF2": 1.26, "HSE06+D3(BJ)": 1.03}, "binding of the last atom, against a lone adatom": {"r²SCAN+rVV10": 2.75, "PBEsol": 3.09, "rev-vdW-DF2": 2.52, "HSE06+D3(BJ)": 2.07}, "energy per atom over the bulk metal": {"r²SCAN+rVV10": 2.47, "PBEsol": 2.37, "rev-vdW-DF2": 2.15}, "binding per atom, against free atoms": {"r²SCAN+rVV10": 1.67, "PBEsol": 1.71, "rev-vdW-DF2": 1.45, "HSE06+D3(BJ)": 1.32}}, "agreement_on_the_sign": {"heaped less flat, for the whole cluster (positive if flat is lower)": "all 4 methods agree", "binding per atom, against lone adatoms": "all 4 methods agree"}, "structures_in_r²SCAN+rVV10": {"surface_cell_ang": [[12.86, 0.0], [-2.05, 12.69]], "flat": {"shape": "a line", "raised_atoms": 0, "distances_between_neighbours_ang": [2.2], "each_atom's_nearest_in_the_slab_ang": ["Cl 2.27", "Cl 2.30"], "heights_over_the_clean_slab's_highest_atom_but_H_ang": [0.29, 0.55], "largest_move_of_a_slab_atom_but_H_ang": 0.23, "bader_charge_e": 0.04, "atoms'_Hirshfeld_moments_muB": [0.0, 0.0], "moment_of_the_cell_muB": 0.0, "highest_filled_and_lowest_empty_level_on_the_mesh_from_the_vacuum_eV": [-4.95, -1.95], "binding_within_the_cluster_lifted_off_and_frozen_eV": 2.26, "binding_of_that_frozen_cluster_to_the_slab_eV": 1.08, "distance_to_its_periodic_image_ang": 10.9, "atoms_from_its_middle_ang": ["Cu 0.32 1.05 -0.13", "Cu -0.32 -1.05 0.13"], "nearest_slab_atoms_ang": ["Cl 1.37 2.90 -0.93", "Cl -0.40 -3.28 -0.41", "Si -0.07 -2.50 -2.29", "O 1.33 -1.71 -2.33", "Si 1.42 2.06 -2.82", "O -1.33 -1.63 -2.79", "O -0.06 1.74 -3.37", "O 2.30 0.73 -2.85"]}, "heaped": {"shape": "a line", "raised_atoms": 1, "distances_between_neighbours_ang": [2.2], "each_atom's_nearest_in_the_slab_ang": ["Cl 3.78", "Cl 2.23"], "heights_over_the_clean_slab's_highest_atom_but_H_ang": [3.15, 1.41], "largest_move_of_a_slab_atom_but_H_ang": 0.12, "bader_charge_e": 0.01, "atoms'_Hirshfeld_moments_muB": [0.0, 0.0], "moment_of_the_cell_muB": 0.0, "highest_filled_and_lowest_empty_level_on_the_mesh_from_the_vacuum_eV": [-4.57, -2.22], "binding_within_the_cluster_lifted_off_and_frozen_eV": 2.26, "binding_of_that_frozen_cluster_to_the_slab_eV": 0.66, "distance_to_its_periodic_image_ang": 11.8, "atoms_from_its_middle_ang": ["Cu -0.59 0.31 0.87", "Cu 0.59 -0.31 -0.87"], "nearest_slab_atoms_ang": ["Cl 2.04 -1.23 -2.29", "Cl -1.72 -1.64 -2.73"]}}, "states_in_HSE06+D3(BJ)": {"flat": {"moment_of_the_cell_muB": 0.0, "highest_filled_and_lowest_empty_level_on_the_mesh_from_the_vacuum_eV": [-5.0, -1.63]}, "heaped": {"moment_of_the_cell_muB": 0.0, "highest_filled_and_lowest_empty_level_on_the_mesh_from_the_vacuum_eV": [-5.16, -1.93]}, "clean slab": {"band_edges_from_the_vacuum_on_a_2x2_mesh_through_Gamma_eV": [-9.26, -1.52]}, "D3's_part_of_heaped_less_flat_which_can_jump_with_coordination_eV": 0.26}, "lone_adatom": {"binding_against_the_free_atom_eV": {"r²SCAN+rVV10": 0.3, "PBEsol": 0.16, "rev-vdW-DF2": 0.19, "HSE06+D3(BJ)": 0.28}, "in_r²SCAN+rVV10": {"each_atom's_nearest_in_the_slab_ang": ["O 3.03, O 3.14, Cl 3.32, Cl 3.34, O 3.35, Cl 3.40"], "heights_over_the_clean_slab's_highest_atom_but_H_ang": [0.16], "largest_move_of_a_slab_atom_but_H_ang": 0.03, "bader_charge_e": 0.07, "atoms'_Hirshfeld_moments_muB": [0.8], "moment_of_the_cell_muB": 1.0, "highest_filled_and_lowest_empty_level_on_the_mesh_from_the_vacuum_eV": [-4.65, -3.28]}}, "free_atom's_unpaired_electrons": {"r²SCAN+rVV10": 1.0, "PBEsol": 1.0, "rev-vdW-DF2": 1.0, "HSE06+D3(BJ)": 1.0}, "bulk_metal_cohesive_energy_eV": {"r²SCAN+rVV10": 4.14, "PBEsol": 4.08, "rev-vdW-DF2": 3.6}, "clean_slab_in_r²SCAN+rVV10": {"band_edges_from_the_vacuum_on_a_2x2_mesh_through_Gamma_eV": [-8.56, -1.8]}, "run_times": ["relaxations with a learned potential, and not DFT, 6 runs (105 to 106 atoms): 1 to 8 s each on one shared H100.", "search for a cluster's structures on the learned potential PET-MAD-S v1.6.0, 2 runs (105 to 106 atoms): 271 to 530 s each on 8 vCPUs (AMD EPYC).", "search for a cluster's structures on the learned potential PET-OMat-S v1.0.0, 2 runs (105 to 106 atoms): 299 to 595 s each on 8 vCPUs (AMD EPYC).", "r²SCAN+rVV10 points of a first look at a cluster, in the DFT code, 11 runs (105 to 106 atoms): 138 to 283 s each on 8 vCPUs (AMD EPYC 9755, Intel Xeon).", "r²SCAN+rVV10 points of a first look at a cluster (first steps chosen on PET-MAD-S v1.6.0, corrected to them), in the DFT code, 5 runs (105 to 106 atoms): 185 to 254 s each on 8 vCPUs (AMD EPYC 9755, Intel Xeon).", "r²SCAN+rVV10 points of a first look at a cluster (first steps chosen on PET-OMat-S v1.0.0, corrected to them), in the DFT code, 8 runs (105 to 106 atoms): 158 to 303 s each on 8 vCPUs (AMD EPYC 9755, Intel Xeon).", "r²SCAN+rVV10 points that relax a cluster (first steps chosen on PET-OMat-S v1.0.0, corrected to them), in the DFT code, 4 runs (105 to 106 atoms): 152 to 1,314 s each on 8 vCPUs (AMD EPYC, Intel Xeon).", "r²SCAN+rVV10 points that relax a cluster, in the DFT code, 5 runs (105 to 106 atoms): 139 to 394 s each on 8 vCPUs (AMD EPYC 9755, Intel Xeon).", "r²SCAN+rVV10 points that relax a cluster (first steps chosen on PET-MAD-S v1.6.0, corrected to them), in the DFT code, 3 runs (105 to 106 atoms): 83 to 400 s each on 8 vCPUs (AMD EPYC, AMD EPYC 9755, Intel Xeon).", "r²SCAN+rVV10 points that relax a cluster, with the search for lower states (first steps chosen on PET-OMat-S v1.0.0, corrected to them), in the DFT code (106 atoms): 676 s on 16 vCPUs (Intel Xeon).", "r²SCAN+rVV10 points that relax a cluster, with the search for lower states, in the DFT code, 4 runs (105 to 106 atoms): 181 to 531 s each on 16 vCPUs (AMD EPYC, Intel Xeon, Intel Xeon Platinum 8488C).", "r²SCAN+rVV10 points that relax a cluster, with the search for lower states (first steps chosen on PET-MAD-S v1.6.0, corrected to them), in the DFT code (106 atoms): 924 s on 16 vCPUs (Intel Xeon).", "PBEsol points that relax a cluster, with the search for lower states, in the DFT code, 2 runs (105 to 106 atoms): 109 to 158 s each on 16 vCPUs (AMD EPYC).", "rev-vdW-DF2 points that relax a cluster, with the search for lower states, in the DFT code, 2 runs (105 to 106 atoms): 188 to 741 s each on 16 vCPUs (AMD EPYC, Intel Xeon).", "HSE06+D3(BJ) single point of a cluster on its slab, with the search for lower states, in the DFT code, 3 runs (105 to 106 atoms): 1,110 to 2,154 s each on 32 vCPUs (AMD EPYC 9755, Intel Xeon).", "r²SCAN+rVV10 single points of a cluster lifted off its slab, with the search for lower states, in the DFT code, 2 runs (2 atoms): 40 to 83 s each on 8 vCPUs (AMD EPYC, AMD EPYC 9755).", "PBEsol points that relax a cluster, with the search for lower states (first steps chosen on PET-MAD-S v1.6.0, corrected to them), in the DFT code (106 atoms): 117 s on 16 vCPUs (AMD EPYC).", "rev-vdW-DF2 points that relax a cluster, with the search for lower states (first steps chosen on PET-MAD-S v1.6.0, corrected to them), in the DFT code (106 atoms): 425 s on 16 vCPUs (AMD EPYC 9755).", "r²SCAN+rVV10 relaxation of a clean slab (104 atoms): 277 s on 16 vCPUs (AMD EPYC).", "test of whether clusters break a slab's bonds, on the learned potential PET-MAD-S v1.6.0 (108 atoms): 192 s on 4 vCPUs (Intel Xeon).", "test of whether clusters break a slab's bonds, on the learned potential PET-OMat-S v1.0.0 (108 atoms): 192 s on 4 vCPUs (Intel Xeon).", "drawing of a cluster's random starts, 14 runs (105 to 110 atoms): 2 to 4 s each on 4 vCPUs (AMD EPYC).", "PBEsol relaxation of a clean slab, 2 runs (104 atoms): 86 to 239 s each on 16 vCPUs (AMD EPYC 9755, Intel Xeon 6975P-C).", "rev-vdW-DF2 relaxation of a clean slab, 2 runs (104 atoms): 60 to 262 s each on 16 vCPUs (AMD EPYC, Intel Xeon 6975P-C).", "r²SCAN+rVV10 single point of a clean slab, with the search for lower states, in the DFT code (104 atoms): 263 s on 16 vCPUs (Intel Xeon 6975P-C).", "r²SCAN+rVV10 states of a free atom in the DFT code (1 atoms): 40 s on 8 vCPUs (AMD EPYC).", "r²SCAN+rVV10 relaxation of a bulk metal in the DFT code (1 atoms): 10 s on 8 vCPUs (AMD EPYC).", "r²SCAN+rVV10 single point of a clean slab, for its band edges, in the DFT code (104 atoms): 12 s on 32 vCPUs (AMD EPYC).", "PBEsol single point of a clean slab, with the search for lower states, in the DFT code (104 atoms): 112 s on 16 vCPUs (Intel Xeon).", "PBEsol states of a free atom in the DFT code (1 atoms): 11 s on 8 vCPUs (AMD EPYC).", "PBEsol relaxation of a bulk metal in the DFT code (1 atoms): 8 s on 8 vCPUs (AMD EPYC).", "rev-vdW-DF2 single point of a clean slab, with the search for lower states, in the DFT code (104 atoms): 157 s on 16 vCPUs (AMD EPYC 9755).", "rev-vdW-DF2 states of a free atom in the DFT code (1 atoms): 20 s on 8 vCPUs (AMD EPYC).", "rev-vdW-DF2 relaxation of a bulk metal in the DFT code (1 atoms): 8 s on 8 vCPUs (AMD EPYC).", "HSE06+D3(BJ) single point of a clean slab, with the search for lower states, in the DFT code (104 atoms): 1,177 s on 32 vCPUs (AMD EPYC 9755).", "HSE06+D3(BJ) states of a free atom in the DFT code (1 atoms): 29 s on 8 vCPUs (AMD EPYC).", "HSE06+D3(BJ) single point of a clean slab, for its band edges, in the DFT code (104 atoms): 167 s on 32 vCPUs (AMD EPYC 9755)."]}